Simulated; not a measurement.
{"material": "amorphous Ge₃₁Ga₁₂Se₄₃.₃Te₁₃.₇", "family": "chalcogenide glasses", "design": {"Ge": 31, "As": 0, "Sb": 0, "Si": 0, "Ga": 12, "chalcogens": {"Se": 76, "Te": 24}}, "nominal_atomic_percent": {"Ge": 31, "Ga": 12, "Se": 43.32, "Te": 13.68}, "method": "One small cell of this glass, which a learned potential quenched from the melt. r²SCAN-D3 in the DFT code relaxed the atoms without spin, in a cell whose volume the potential had set, and HSE06 was run on the result. A gap lies between a cell's highest filled and lowest empty levels at Γ. The gap without tail states leaves about four orbitals per hundred atoms out of each band. The formation energy is from the elements' crystals, with no correction. The quench is many orders of magnitude faster than any real melt's, and the glass has no hydrogen or pores, so a deposited film may be denser or lighter. This composition may crystallise or unmix when it is really melted. In tests r²SCAN-D3 lowered the potential's resting cells by 20 to 75 meV/atom, so the potential's structures are approximate.", "check_against_measurements": "None of these values has been checked against measurements.", "atoms_in_the_cell": {"Ga": 10, "Ge": 25, "Se": 35, "Te": 11}, "shows_crystalline_order": false, "formation_energy_ev_per_atom": -0.22, "r2scan_gap_ev": 0.281, "r2scan_gap_without_tail_states_ev": 1.462, "hse06_gap_ev": 0.465, "hse06_gap_without_tail_states_ev": 1.863, "relaxation": {"converged": true, "steps": 22, "energy_change_ev": -1.707, "largest_force_left_ev_per_angstrom": 0.052}, "structure_from_the_learned_potential": {"cubic_cell_side_angstrom": 13.234, "positions_angstrom": {"Ga": [[1.768, 11.341, 1.116], [2.478, 5.061, 12.272], [4.069, 12.92, 7.434], [12.851, 8.377, 3.223], [8.792, 4.068, 8.104], [0.995, 7.955, 10.425], [0.308, 11.446, 10.657], [12.091, 5.568, 5.781], [9.483, 6.457, 2.426], [10.627, 12.114, 7.614]], "Ge": [[12.587, 0.128, 0.134], [12.289, 5.77, 13.138], [6.128, 7.463, 5.302], [3.644, 12.703, 11.389], [5.786, 4.371, 12.119], [9.912, 1.177, 12.264], [12.725, 12.893, 3.557], [3.264, 7.779, 2.995], [3.274, 2.216, 4.881], [7.786, 9.571, 7.594], [6.34, 3.977, 2.918], [1.568, 8.366, 6.806], [8.467, 2.409, 2.783], [1.194, 4.823, 5.408], [6.701, 0.245, 9.783], [0.135, 1.336, 6.733], [10.854, 3.356, 2.527], [6.401, 2.199, 6.123], [11.616, 3.456, 9.674], [8.313, 6.306, 10.3], [11.108, 8.63, 8.879], [9.317, 10.405, 4.38], [4.323, 7.105, 10.343], [6.552, 0.055, 0.333], [6.136, 0.378, 4.535]], "Se": [[5.246, 4.098, 5.173], [10.062, 5.029, 0.47], [8.208, 11.945, 7.494], [8.226, 0.064, 3.475], [11.418, 11.143, 5.549], [8.715, 8.306, 5.775], [10.259, 5.053, 4.277], [8.704, 2.465, 6.369], [1.883, 10.036, 9.678], [0.349, 3.99, 12.203], [3.906, 4.567, 10.354], [10.948, 5.29, 7.971], [5.067, 1.838, 8.078], [8.701, 8.832, 9.699], [4.858, 11.677, 9.518], [1.58, 9.89, 3.154], [12.458, 7.968, 5.644], [2.837, 6.678, 5.381], [12.156, 1.786, 4.714], [7.088, 6.303, 2.657], [3.815, 11.116, 13.129], [11.33, 11.029, 9.705], [1.313, 0.464, 1.668], [10.906, 13.025, 1.898], [5.215, 11.776, 5.655], [1.21, 6.598, 8.48], [9.27, 2.997, 10.316], [13.019, 10.846, 12.989], [7.0, 5.593, 8.374], [1.882, 3.616, 3.477], [2.569, 7.481, 12.261], [5.179, 1.268, 11.772], [11.541, 1.096, 8.223], [7.99, 2.19, 0.379], [5.211, 9.092, 3.735]], "Te": [[1.38, 0.582, 10.728], [1.624, 3.304, 7.527], [10.464, 8.93, 2.221], [5.291, 8.863, 7.587], [4.089, 4.36, 0.978], [4.519, 1.058, 2.662], [8.397, 12.207, 11.736], [6.404, 7.09, 12.119], [0.377, 6.157, 2.113], [1.59, 12.424, 6.692], [11.853, 7.813, 11.494]]}}, "structure_relaxed_by_dft": {"cubic_cell_side_angstrom": 13.234, "positions_angstrom": {"Ga": [[1.721, 11.368, 0.958], [2.308, 5.018, 12.423], [4.105, 13.027, 7.272], [12.723, 8.441, 3.26], [8.798, 3.906, 8.237], [1.046, 7.96, 10.464], [0.38, 11.505, 10.525], [11.922, 5.617, 5.713], [9.441, 6.66, 2.547], [10.591, 12.049, 7.62]], "Ge": [[12.702, 0.538, 0.077], [12.115, 5.883, 13.148], [6.046, 7.443, 5.421], [3.698, 12.757, 11.343], [5.775, 4.293, 12.144], [9.886, 0.914, 11.974], [12.871, 12.794, 3.524], [3.138, 7.797, 2.97], [3.419, 2.329, 4.715], [7.695, 9.471, 7.791], [6.566, 4.359, 2.806], [1.43, 8.335, 6.799], [9.534, 1.663, 2.401], [0.947, 4.694, 5.313], [6.789, 0.327, 9.73], [0.206, 1.22, 6.632], [11.292, 3.656, 2.523], [6.382, 2.367, 6.083], [11.96, 3.332, 9.413], [8.345, 6.283, 10.485], [11.116, 8.513, 9.024], [9.072, 10.472, 4.657], [4.185, 6.801, 10.245], [6.703, 13.112, 0.334], [6.188, 0.593, 4.413]], "Se": [[5.327, 4.32, 5.071], [9.951, 5.134, 0.616], [8.168, 11.846, 7.558], [8.334, 13.202, 3.672], [11.3, 11.143, 5.567], [8.587, 8.218, 5.957], [10.056, 4.998, 4.258], [8.67, 2.285, 6.532], [1.921, 9.997, 9.657], [0.109, 4.008, 12.359], [3.703, 4.225, 10.648], [10.942, 5.185, 7.978], [4.971, 1.959, 7.939], [8.726, 8.764, 9.825], [4.881, 11.832, 9.407], [1.491, 9.886, 3.023], [12.293, 8.004, 5.665], [2.526, 6.585, 5.309], [12.087, 1.595, 4.707], [7.076, 6.78, 2.713], [3.769, 11.031, 12.984], [11.345, 11.022, 9.699], [1.461, 0.407, 1.743], [10.912, 12.952, 1.792], [5.426, 11.913, 5.534], [1.156, 6.557, 8.542], [9.627, 3.034, 10.444], [12.89, 11.231, 12.87], [7.014, 5.383, 8.615], [1.747, 3.48, 3.444], [2.56, 7.4, 12.281], [5.285, 1.233, 11.889], [11.718, 0.951, 8.298], [8.211, 1.976, 0.337], [4.787, 9.142, 4.09]], "Te": [[1.504, 0.65, 10.569], [1.525, 3.298, 7.46], [10.35, 9.131, 2.376], [5.22, 8.856, 7.744], [4.245, 4.544, 1.154], [4.646, 1.421, 2.469], [8.269, 12.005, 11.582], [6.255, 7.048, 12.043], [0.256, 6.262, 2.062], [1.705, 12.365, 6.338], [11.892, 8.067, 11.699]]}}, "run_times": ["a learned potential's quench at 0.5 K/ps in LAMMPS, 4 melts to a run, 4 runs (399 to 401 atoms): 6,704 to 8,251 s each on 4 vCPUs (AMD EPYC).", "a learned potential's quench of 6 small cells in LAMMPS (81 atoms): 378 s on 4 vCPUs (AMD EPYC).", "r²SCAN-D3 relaxation, 6 runs (78 to 81 atoms): 51 to 301 s each on 16 vCPUs (AMD EPYC, Intel Xeon).", "r²SCAN-D3 single point, 6 runs (78 to 81 atoms): 9 to 19 s each on 16 vCPUs (AMD EPYC, Intel Xeon).", "HSE06 single point, 6 runs (78 to 81 atoms): 35 to 91 s each on 16 vCPUs (AMD EPYC, Intel Xeon)."]}